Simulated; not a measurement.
{"reaction": "Hf(N(CH3)2)3Cp + AlCl3 → Hf(N(CH3)2)2CpCl + Al(N(CH3)2)Cl2", "what": "Exchange of ligands in the gas: N(CH3)2 on Hf changes places with Cl on the Al of AlCl3.", "abbreviations": {"Cp": "cyclopentadienyl, C5H5"}, "about": "One reaction of two uncharged molecules in the gas. The first is a precursor for atomic layer or chemical vapour deposition, a fragment of one or the product of its earlier exchanges, and the other a co-reactant, etchant, by-product or radical that it may meet. Such reactions run where doses overlap, and are only analogues of those on a surface. The reaction was listed by rule, so the same pair may react faster in another way, and its molecules may never have been made. Each is taken as a monomer, though some, such as BH3 and many of Al's, dimerise. Formulas show which atoms are joined, and no multiple bonds.", "method": {"program": "PySCF 2.15.1, in Gaussian basis sets with density fitting. Elements beyond Kr have scalar-relativistic core potentials, and lighter ones no relativity.", "search": "The learned potential OrbMol-v2 searched each molecule's shapes, conformers and spins. It sought the path from random guesses with the bonds half made, and by drawing the free molecules together, and followed each saddle down on both sides. Isomers of one complex are taken to interconvert freely.", "structures": "The lowest few forms of each molecule and the lowest path's saddles were relaxed in ωB97X-D3(BJ), in def2-TZVP with def2-SVP on C and H. So were that path's intermediates, and the reactants' complex and the deepest one where the potential binds them by over 34 kJ/mol, in one whole spin. That functional also gave the harmonic vibrations (by finite differences), the dipoles, the Mayer bond orders and the Hirshfeld charges, whose free atoms are spherical, spin-restricted Hartree–Fock ones.", "energies": "Single points on those structures in def2-TZVPD, with no counterpoise correction. ωB97M-V is the main method, and each molecule has the spin that is lowest in it. Open shells are unrestricted, and so is a singlet saddle, pair's complex or molecule with a partly filled d shell, where ωB97X-D3(BJ) finds that lower. Those states were tested for stability only in that functional, from which the others start. The d⁰ molecules of Cr, Ru and Os were tested too, unless a doubt says otherwise, but are taken as open shells only where all four functionals prefer that by 8 kJ/mol or more, since exact exchange favours it. Other singlet molecules are restricted and untested. r²SCAN has no exact exchange, and usually puts barriers too low. Spin–orbit coupling is left out, but for the levels of free O, OH and halogen atoms, which are from separate first-order PBE0 runs in our DFT code.", "thermal_terms": "Ideal gases at 1 bar, of rigid rotors with unscaled harmonic vibrations, each in one conformer. The entropy of modes under about 100 cm⁻¹ is damped by Grimme's formula. All the methods share these terms.", "rates": "Transition-state theory from the free reactants over each saddle, with Eckart's tunnelling. That is in series with their meeting, as hard spheres 5 Å across, and with the products' parting, by detailed balance with such a meeting (or for a single product, with its falling apart at kT/h). They're forward rates, in the limit of high pressure, with any complex in a steady state. An error of 10 kJ/mol changes one eightfold at 300 °C. The shared entropies' error can be tenfold too, and isn't in the spread."}, "known_errors": ["Against measurements on small molecules, ωB97M-V missed three of our five marks. Its reaction enthalpies are off by 7 kJ/mol on average (8%) in 27 cases with no transition metal, which passed, and by 20 (24%) in 14 with one, which missed. Its 16 rates of abstraction are off threefold on average, which passed. Its 12 other rates are off twentyfold, and their changes between like cases by 106%, which missed. The worst are its only two of transition metals: Ti(NMe2)4 with NH3 is ten million times too slow, for no known reason, and Fe(CO)4 with H2, which changes spin, 20,000 times too fast. Its 20 activation energies are off by 7 kJ/mol (42%), which missed. In that order CCSD(T), which lacks that Ti case, is off by 6%, 16%, elevenfold, eightfold and 21%. Four more cases have no calculated rate. Nearly all the rates are of silanes and germanes, and none is of Mo, W, Ru, Rh or Ir, nor of an exchange between centres, a silylation, an addition to an oxo or a transfer of O.", "In 47 random cases with a rate, most of them small, a separate search from other random starts gave one over ten times higher in 1 (2%), by 300,000 times, and over ten times lower in 2.", "DFT refines only the potential's lowest saddle for a stage, unless that fails. "], "molecules": {"Hf(N(CH3)2)3Cp": {"spin": "singlet", "reacting_bonds": ["Hf–N 2.05 Å, order 1.04"], "charges_e": ["Hf +0.63"], "dipole_D": 0.23, "symmetry_number": 1}, "AlCl3": {"spin": "singlet", "reacting_bonds": ["Al–Cl 2.07 Å, order 1.27"], "charges_e": ["Al +0.54"], "dipole_D": 0.0, "symmetry_number": 6}, "Hf(N(CH3)2)2CpCl": {"spin": "singlet", "reacting_bonds": ["Hf–Cl 2.41 Å, order 1.01"], "charges_e": ["Hf +0.58"], "dipole_D": 3.11, "symmetry_number": 1}, "Al(N(CH3)2)Cl2": {"spin": "singlet", "reacting_bonds": ["Al–N 1.75 Å, order 1.25"], "charges_e": ["Al +0.55"], "dipole_D": 2.37, "symmetry_number": 2}}, "reaction_enthalpy_at_298_K_kJ_mol": {"ωB97M-V": -63.8, "PW6B95-D3(BJ)": -65.9, "PBE0-D3(BJ)": -65.1, "r²SCAN-D4": -64.3, "range": "2.1 kJ/mol, 3% of their mean size", "signs": "agree"}, "of_which_zero_point_kJ_mol": 4.7, "reaction_entropy_at_298_K_J_mol_K": 3.3, "ωB97M-V_reaction_free_energy_at_1_bar_kJ_mol": {"100 °C": -65.3, "200 °C": -65.9, "300 °C": -66.5, "400 °C": -67.1}, "paths": [{"whole_spin": "singlet", "tries": 88, "path": "The lowest found. A lower one may exist.", "stages": [{"no_barrier": "On the potential the free products can fall together into the reactants' complex with no barrier. ωB97X-D3(BJ) single points at 24 places on that approach, from +7 to -146 kJ/mol over those molecules in their lowest spins, show none over 4 kJ/mol, though one between two of them wouldn't show, and that functional and basis tend to bind more than ωB97M-V does."}], "lowest_complexes_found": [{"what": "the products' complex", "enthalpy_over_the_free_reactants_at_298_K_kJ_mol": {"ωB97M-V": -254.1, "PW6B95-D3(BJ)": -254.6, "PBE0-D3(BJ)": -244.8, "r²SCAN-D4": -233.7, "range": "20.9 kJ/mol, 8% of their mean size", "signs": "agree"}, "entropy_at_298_K_J_mol_K": -238.2, "parting": ["Hf–N 2.39 Å, order 0.45", "Al–Cl 4.81 Å, order 0.00"], "forming": ["Hf–Cl 2.45 Å, order 1.01", "Al–N 1.89 Å, order 0.74"], "other_bonds_between_the_two": ["N–Al 1.89 Å, order 0.74"], "charge_on_the_first_reactants_atoms_e": 0.34}, {"what": "an intermediate with both the old and the new bonds, off the path that was found", "enthalpy_over_the_free_reactants_at_298_K_kJ_mol": {"ωB97M-V": -196.1, "PW6B95-D3(BJ)": -199.4, "PBE0-D3(BJ)": -189.6, "r²SCAN-D4": -183.0, "range": "16.4 kJ/mol, 9% of their mean size", "signs": "agree"}, "entropy_at_298_K_J_mol_K": -220.4, "parting": ["Hf–N 2.30 Å, order 0.48", "Al–Cl 2.18 Å, order 0.86"], "forming": ["Hf–Cl 2.83 Å, order 0.37", "Al–N 1.89 Å, order 0.75"], "charge_on_the_first_reactants_atoms_e": 0.19}]}], "rates": {"no_saddle": "The methods enter only by the reaction's free energy, so their agreement says nothing of the rate's error.", "°C": [100, 200, 300, 400], "log10_rate_constant_cm3_per_molecule_and_s": {"hard spheres": [-9.7, -9.6, -9.6, -9.5]}, "ωB97M-V_log10_chance_per_collision": [0.0, 0.0, 0.0, 0.0], "ωB97M-V_limited_at_300_°C_by": "the reactants' meeting, so this is only a ceiling, and the need to line up can make the real rate far lower"}, "doubts": ["Some of these results are doubtful; see the notes after them."], "notes_on_the_results": {"doubts": ["At 100 °C and 1 bar a complex's free energy in ωB97M-V is 100 kJ/mol under both the free reactants' and the products'. So once collisions have cooled it the pair can be held there, and the products may come far more slowly than this rate, which counts only free reactants."]}, "run_times": ["search over shapes, conformers and spins, with the learned potential OrbMol-v2, 2 runs (30 to 38 atoms): 176 to 230 s each on 16 vCPUs (AMD EPYC).", "ωB97X-D3(BJ) relaxations and vibrations, and single points in four functionals, in PySCF, 2 runs (30 to 38 atoms): 3,010 to 7,710 s each on 16 vCPUs (AMD EPYC).", "search over shapes, conformers and spins, with the learned potential OrbMol-v2, 2 runs (4 to 12 atoms): 13 to 36 s each on 4 vCPUs (AMD EPYC).", "ωB97X-D3(BJ) relaxations and vibrations, and single points in four functionals, in PySCF (4 atoms): 68 s on 4 vCPUs (AMD EPYC).", "ωB97X-D3(BJ) relaxations and vibrations, and single points in four functionals, in PySCF (12 atoms): 352 s on 8 vCPUs (AMD EPYC).", "search for a reaction's path, with the learned potential OrbMol-v2 (42 atoms): 2,454 s on 16 vCPUs (AMD EPYC).", "ωB97X-D3(BJ) single points along a path, in PySCF (42 atoms): 2,832 s on 32 vCPUs (Intel Xeon).", "ωB97X-D3(BJ) relaxation of a complex, its vibrations, and single points in four functionals, in PySCF, 2 runs (42 atoms): 15,659 to 23,327 s each on 32 vCPUs (AMD EPYC)."]}